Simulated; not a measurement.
{"series": "Pairs of Zr on a site of Y with a defect on a site of Y in bixbyite Y2O3, at the charge -2", "what_changes": "the partner", "about": "These values are gathered from the members' own records, and the series may have further members that aren't given here. A pair of members is compared in the methods that have both. The methods disagree on it if two put it in opposite orders, each by more than any stated margin, and it's otherwise too close to tell if one is within that margin. Signs are counted likewise. A percentage is null where the mean size is within the margin. Agreement between methods doesn't show that they're right.", "quantities": [{"quantity": "the relaxation volume with the Fermi level tied to the valence band's edge, in Å³", "methods_and_checks": ["Plane-wave PAW DFT, from supercells' stresses, with each method on its own lattice. Against measurements, and as a share of their mean size, HSE06 missed the volumes of 12 dopants in Si, Ge, GaAs and diamond by 20% on average, the pressure shifts of 16 levels in Si, Ge, GaAs and InP by 19%, and the traceless dipoles of 6 defects in Si and diamond by 26%, with every clear sign right. Most of those levels' shifts are largely the band's own. No other host was checked, and so no oxide or nitride."], "members": [{"member": "Ge on a site of Y", "HSE06": 5.7, "DD-r²SCAN": 4.9, "r²SCAN": 5.1}, {"member": "a vacancy of Y", "HSE06": 3.5, "DD-r²SCAN": 3.2, "r²SCAN": 3.1}], "agreement": {"margin": 0.7, "all methods": {"on_each_member's_sign": {"agree": 2, "disagree": 0}, "on_each_pair's_order": {"agree": 1, "disagree": 0}}, "DD-r²SCAN against HSE06": {"on_each_member's_sign": {"agree": 2, "disagree": 0}, "on_each_pair's_order": {"agree": 1, "disagree": 0}, "mean_difference": -0.55, "mean_absolute_difference_as_percent_of_the_mean_size": 12.0, "mean_absolute_difference_in_changes_between_members_as_percent_of_their_mean_size": 22.7}, "r²SCAN against HSE06": {"on_each_member's_sign": {"agree": 2, "disagree": 0}, "on_each_pair's_order": {"agree": 1, "disagree": 0}, "mean_difference": -0.5, "mean_absolute_difference_as_percent_of_the_mean_size": 10.9, "mean_absolute_difference_in_changes_between_members_as_percent_of_their_mean_size": 9.1}}}]}